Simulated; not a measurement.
{"formula": "K2ThCl6", "space_group": "P2_1/c", "property": "orbital make-up of the electronic states", "method": {"name": "r²SCAN+rVV10, with Löwdin's projections of the states", "program": "our DFT code", "known_error": "In our tests on 61 crystals, our DFT code and VASP agreed within 0.05 eV on a centre and 1 point on a share nine times in ten, but another choice of orbitals often changes a share by 10 to 60% of itself, and typically moves a centre by 0.1 eV, or by 0.3 for an early metal's d and 0.7 for a metal's p."}, "notes": ["Our DFT code projects the states on free atoms' orbitals, made orthogonal by Löwdin's method, and our own script averages over energy, so counts and shares are approximate.", "A shell's centre is the mean energy of the middle 80% of its filled states, over all its element's atoms, and its marks are the means around their 10% and 90% points. Its count includes its share of the bonds, so a formally empty shell has one too.", "Energies are from the valence-band top, and states are counted down to −12 eV, or −17 for K 3p, Th 6d and Cl 3p. A shell may have gaps between its marks, so its centre is a mean and needn't be a level. Weight in a distant band can pull a mark far out, and the centre too.", "The shares of the highest filled and the lowest empty state are means over any states that are degenerate with them. Those within 0.3 eV can differ, since a flatter band nearby can outweigh that state.", "In reality the 5f states of Th are much changed by spin–orbit coupling and by correlation, which are left out, so their figures are only a rough guide.", "The rest of the states lies in shells that aren't named, such as most elements' outer s, or in no orbital, as between the atoms. Most metals' empty p shells aren't projected on, so their neighbours' counts and shares take in part of that weight.", "The d shell of Th is wide enough to take in part of the neighbours' states, so its weight in the filled states can be too high.", "The f shell of Th is empty in the free atom, so its count is mixed in from other states, and its weight in the filled states depends much on the projection.", "r²SCAN puts the empty f levels of Th too low, so their share of the lowest empty states can be too high.", "These states are calculated without spin–orbit coupling, which would split Th 5f and Th 6d.", "The remaining notes are on the crystal's structure and ground state.", "The gap of a halide in r²SCAN+rVV10 is typically 25 to 35% too narrow, by our tests."], "caution": "The crystal's structure or ground state is in some doubt; see the notes after the results.", "values": {"filled_shells": {"K 3p": {"electrons_per_atom": 6.0, "centre_eV": -10.94, "lower_mark_eV": -11.0, "upper_mark_eV": -10.9}, "Th 6d": {"electrons_per_atom": 2.1, "centre_eV": null, "lower_mark_eV": null, "upper_mark_eV": -1.1}, "Th 5f": {"electrons_per_atom": 0.6, "centre_eV": -0.57, "lower_mark_eV": -1.1, "upper_mark_eV": -0.3}, "Cl 3p": {"electrons_per_atom": 5.5, "centre_eV": -0.86, "lower_mark_eV": -1.9, "upper_mark_eV": -0.2}}, "shares_within_0.3_eV_of_the_valence_band_top_percent": {"Cl 3p": 97, "Th 5f": 2, "the rest": 1}, "shares_within_0.3_eV_of_the_conduction_band_bottom_percent": {"Th 5f": 95, "Cl 3p": 3, "the rest": 2}, "shares_of_the_highest_filled_state_percent": {"Cl 3p": 99, "the rest": 1}, "shares_of_the_lowest_empty_state_percent": {"Th 5f": 96, "Th 6d": 1, "the rest": 3}}, "structure": {"cell": {"a": 7.026, "b": 8.047, "c": 11.809, "beta": 122.59}, "sites": [["K", "4e", 0.2843, 0.0922, 0.7441], ["Th", "2a", 0, 0, 0], ["Cl", "4e", 0.141, 0.0381, 0.2589], ["Cl", "4e", 0.2234, 0.7101, 0.0556], ["Cl", "4e", 0.3691, 0.169, 0.0511]], "relaxed_in": "r²SCAN+rVV10", "starting_structure": "a guess, made by putting other elements into another crystal's structure, and relaxing or resizing it with learned potentials"}, "ground_state": {"method": "r²SCAN+rVV10", "program": "our DFT code", "energy_above_hull_meV_per_atom": 49, "magnetic_order": "none"}, "notes_on_the_results": {"notes": ["Part of Th 6d lies far down, among the s bands, which pull its lower mark down to −13.2 eV, and can pull its centre too, which comes out at −3.44 eV, so neither is given as a value.", "The highest energy at which K 3p holds most of the states is −10.82 eV, and the next band begins 8.75 eV above that.", "The remaining notes are on the crystal's structure and ground state.", "The crystal's relaxation moved far from the starting structure.", "The crystal lies 49 meV per atom above another structure of this formula, one from our own calculations in space group P3."]}, "run_times": {"this_property": ["Our DFT code, r²SCAN+rVV10 single point with density of states (18 atoms, 36 k-points, 336-point k-mesh for the density of states): 80 s on 16 vCPUs (Intel Xeon)."]}}